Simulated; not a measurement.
{"subject": "a clean grain boundary", "material": "C (diamond)", "boundary": "Σ25 (430)[001] symmetric tilt boundary", "method": "Plane-wave PAW DFT in our DFT code, at 0 K, without vibrations or spin–orbit coupling. The cell is a periodic bicrystal of 112 atoms, with two equivalent boundaries about 10 Å apart. r²SCAN relaxed its atoms (to 0.01 eV/Å, from a shaken start in place of the program's test for saddles) and its third vector, with the other two held at r²SCAN's bulk lattice. The boundary's energy is the bicrystal's excess over the perfect crystal, on the same k-points in the plane. The work of separation is the energy to part one boundary into two faces in 2 times its repeat, so it has no plastic work and no larger reconstruction. The faces are as the cut leaves them, and may keep part of the boundary. They may also be rough, or rebuild within that repeat as they relax. r²SCAN relaxed the faces on a coarser mesh, and their energy is on one as fine as the bicrystal's. Wherever its k-points in the plane aren't the bicrystal's, the work counts from a further single point of the bicrystal on them. The values in HSE06 and PBEsol are single points on r²SCAN's structures, scaled evenly to each method's own bulk volume. The bicrystal's mesh has 12 k-points (9 in HSE06), a Gaussian smearing of 0.01 eV is extrapolated to none, and the smooth cutoff's middle is 450 eV in r²SCAN, 390 eV in HSE06 and 450 eV in PBEsol. The search for lower electronic states was on for these energies.", "search": "Potentials only proposed the structures. 1,597 trials, many with annealing, varied the grains' slide and the boundary's number of atoms, in repeats of up to 2 coincidence cells. Most ran on Tersoff's and Kumagai's potentials for silicon, scaled to this lattice, and the learned potential PET-MAD ranked the best. The first two searches, which were independent, ended on the same energy. r²SCAN relaxed 2 candidates, and this is the lowest that ended soundly, or the simplest within 0.003 J/m² plus 0.7% of it. The cut is the weakest that the potential found in 2,073 trials, in the boundary's own repeat and a larger one. It tried flat and wavy cuts, and others from annealing which side each atom goes to, on a fitted count of broken bonds.", "lab_check": "Our energies of semiconductors' boundaries have no lab check, as we found no usable measurement in Si or Ge.", "our_tests": "These are of samples from all our crystals. Of 62 boundaries searched again, about three times as long and from other seeds, 4 fell by 3 to 5% in energy and no other by over 1%. In 30, grains 1.7 times as thick changed the energy by 1.3% on average (at most 6.5%), and the excess volume by 0.03 Å (10% of its mean). Relaxing 13 again, with no symmetry and the program's own tolerances and test for saddles, left 12 within 0.5%, while one grain of the other transformed. On six, VASP's r²SCAN was within 3% of our DFT code's in the work of separation, and in the energy within 4%, or 0.003 J/m² for a twin of 0.02.", "doubts": ["Its work of separation is an upper bound, as a larger repeat or a further search may find a weaker cut."], "geometry": {"relation": "The upper grain is the lower one turned by 180° about the boundary's normal.", "disorientation_deg": 16.3, "lower_grain's_directions": {"x": "[001]", "y": "[3-40]"}, "r²SCAN_lattice_constants_A": [3.56, 3.56, 3.56], "in_series": ["symmetric tilt about [001], at 73.7° (the tilt angle, which is 0° on (100))"]}, "boundary_energy_J_m2": {"r²SCAN": 3.778, "HSE06": 3.87, "PBEsol": 3.624}, "work_of_separation_J_m2": {"r²SCAN": 6.22, "HSE06": 7.13, "PBEsol": 6.82}, "agreement": "The methods agree on the sign of the boundary's energy, and span 7% of r²SCAN's value. The methods agree on the sign of the work of separation, and span 15% of r²SCAN's value.", "r²SCAN_plain_faces": {"about": "r²SCAN relaxed the perfect crystal's slab, 14 Å thick or more and in its smallest repeat, at the flat cut on this plane that the potential found weakest. Where the grains' planes differ, it's the mean of their two slabs. They weren't rebuilt, and here lie well above the faces that the boundary's own cut leaves. The work to those faces is the work of that cleaving less the boundary's energy.", "work_of_cleaving_the_perfect_crystal_J_m2": 11.44, "work_of_separation_to_those_faces_J_m2": 7.66}, "r²SCAN_form": {"about": "A bond joins atoms within 1.93 Å. An atom is disturbed if its nearest shells, of twelve or more atoms, lie, as a root mean square, over a tenth of the shortest bond from their places in either grain. A hole's radius is the distance from its middle to the nearest nucleus. Counts are for one boundary.", "excess_volume_A3_per_A2": 0.06, "repeat_in_coincidence_cells": 1, "repeat's_area_A2": 31.7, "the_boundary's_plane_is": "no mirror or glide plane", "disturbed_atoms_per_nm2": 66.3, "net_bonds_missing_per_nm2": 0.0, "bonds_cut_in_separation_per_nm2": 28.4, "shortest_distances_A": {"bicrystal": {"C–C": 1.46}, "bulk": {"C–C": 1.54}}, "roomiest_hole's_radius_A": {"bicrystal": 1.7, "bulk": 1.54}}, "r²SCAN_sites": {"about": "The 12 most disturbed of the boundary's unlike sites, and then the bulk's.", "columns": ["element", "height_over_the_boundary_A", "in_each_repeat", "bonds", "shortest_bond_A", "mean_bond_A", "voronoi_volume_A3", "bader_charge_e"], "rows": [["C", 0.0, 1, 4, 1.49, 1.55, 5.8, -0.01], ["C", 0.49, 2, 4, 1.47, 1.51, 5.3, -0.04], ["C", 1.25, 2, 4, 1.49, 1.54, 5.7, 0.03], ["C", 0.87, 2, 4, 1.53, 1.66, 6.9, -0.04], ["C", 0.6, 2, 4, 1.47, 1.49, 5.1, 0.02], ["C", 0.71, 2, 4, 1.54, 1.6, 6.3, 0.0], ["C", 1.65, 2, 4, 1.46, 1.52, 5.3, 0.02], ["C", 0.65, 2, 4, 1.52, 1.55, 5.8, 0.01], ["C", 0.63, 2, 4, 1.49, 1.52, 5.4, 0.0], ["C", 2.49, 2, 4, 1.55, 1.56, 5.8, 0.0], ["C", 2.2, 2, 4, 1.52, 1.57, 5.9, 0.0], ["C", 1.87, 2, 4, 1.52, 1.53, 5.5, 0.01], ["C", "bulk", null, 4, 1.54, 1.54, 5.6, 0.0]]}, "band_edges_eV": {"about": "The bicrystal's levels are of its sampled k-points alone, which can miss their extremes by tenths of an eV, and a level within about 0.05 eV of an edge can't be told from it. The grains' edges are the perfect crystal's, aligned by the potentials at the atoms in their middles, and where the grains differ, the edge nearer to midgap is taken, and their offset alone narrows the cell's gap. A level beyond its edge, or a gap wider than the crystal's, comes from that sampling or the thin grains, and means only that no level was found in the gap there.", "r²SCAN": {"gap": 3.32, "the_perfect_crystal's_gap": 4.36, "highest_filled_level_over_the_valence_edge": 0.05, "lowest_empty_level_over_the_conduction_edge": -0.99}, "HSE06": {"gap": 4.35, "the_perfect_crystal's_gap": 5.36, "highest_filled_level_over_the_valence_edge": 0.05, "lowest_empty_level_over_the_conduction_edge": -0.96}, "PBEsol": {"gap": 3.04, "the_perfect_crystal's_gap": 4.03, "highest_filled_level_over_the_valence_edge": 0.05, "lowest_empty_level_over_the_conduction_edge": -0.94}}, "r²SCAN_other_forms": [{"repeat_in_coincidence_cells": 2, "boundary_energy_J_m2": 3.855, "excess_volume_A3_per_A2": 0.08}], "r²SCAN_structure": {"about": "The relaxed bicrystal, in Cartesian Å. One boundary lies at z = 10.03, and the other at about 0.", "cell": [[3.56, 0.0, 0.0], [1.78, 8.9, 0.0], [0.0, 0.0, 20.062]], "atoms": ["C 1.78 1.11 0.00", "C 0.55 2.02 0.49", "C 1.35 3.25 0.60", "C 4.02 4.44 0.63", "C 1.35 5.67 0.65", "C 4.03 6.93 0.71", "C 4.94 8.19 0.87", "C 2.36 0.53 1.25", "C 3.24 1.76 1.65", "C 2.29 3.03 1.78", "C 3.16 4.28 1.87", "C 2.26 5.53 1.94", "C 3.17 6.77 2.04", "C 2.30 8.01 2.20", "C 1.42 0.34 2.49", "C 0.54 1.58 2.82", "C 1.41 2.85 2.98", "C 4.07 4.10 3.10", "C 1.39 5.36 3.21", "C 4.07 6.60 3.33", "C 4.96 7.84 3.51", "C 2.30 0.17 3.75", "C 3.19 1.41 4.02", "C 2.30 2.66 4.20", "C 3.18 3.92 4.34", "C 2.29 5.17 4.46", "C 3.18 6.42 4.59", "C 2.30 7.66 4.77", "C 1.41 0.00 5.02", "C 0.52 1.24 5.26", "C 1.40 2.48 5.44", "C 4.07 3.73 5.58", "C 1.40 4.98 5.69", "C 4.08 6.24 5.83", "C 4.97 7.49 6.01", "C 4.08 8.74 6.28", "C 3.18 1.06 6.53", "C 2.29 2.30 6.70", "C 3.17 3.54 6.82", "C 2.29 4.80 6.93", "C 3.19 6.05 7.05", "C 2.32 7.32 7.22", "C 3.20 8.56 7.54", "C 0.52 0.89 7.83", "C 1.39 2.13 7.99", "C 4.04 3.37 8.09", "C 1.38 4.62 8.16", "C 4.07 5.87 8.25", "C 1.46 7.14 8.38", "C 4.14 8.37 8.78", "C 3.16 0.71 9.16", "C 2.25 1.97 9.32", "C 3.13 3.23 9.38", "C 2.24 4.46 9.40", "C 3.13 5.65 9.43", "C 2.33 6.88 9.54", "C 3.56 7.79 10.03", "C 4.79 6.88 10.52", "C 3.99 5.65 10.63", "C 1.32 4.46 10.66", "C 3.99 3.23 10.68", "C 1.31 1.97 10.74", "C 0.40 0.71 10.90", "C 2.98 8.37 11.28", "C 2.10 7.14 11.68", "C 3.05 5.87 11.81", "C 2.18 4.62 11.90", "C 3.08 3.37 11.97", "C 2.17 2.13 12.07", "C 3.04 0.89 12.23", "C 3.92 8.56 12.52", "C 4.80 7.32 12.85", "C 3.93 6.05 13.01", "C 1.27 4.80 13.13", "C 3.95 3.54 13.24", "C 1.27 2.30 13.36", "C 0.38 1.06 13.54", "C 3.04 8.74 13.79", "C 2.15 7.49 14.05", "C 3.04 6.24 14.23", "C 2.16 4.98 14.37", "C 3.05 3.73 14.49", "C 2.16 2.48 14.62", "C 3.04 1.24 14.80", "C 2.15 0.00 15.05", "C 4.82 7.66 15.29", "C 3.94 6.42 15.47", "C 1.27 5.17 15.61", "C 3.94 3.92 15.73", "C 1.26 2.66 15.86", "C 0.37 1.41 16.04", "C 1.26 0.17 16.31", "C 2.16 7.84 16.56", "C 3.05 6.60 16.73", "C 2.17 5.36 16.86", "C 3.05 4.10 16.96", "C 2.15 2.85 17.08", "C 3.02 1.58 17.25", "C 2.14 0.34 17.58", "C 4.82 8.01 17.86", "C 3.95 6.77 18.02", "C 1.30 5.53 18.12", "C 3.96 4.28 18.19", "C 1.27 3.03 18.28", "C 3.88 1.76 18.41", "C 1.20 0.53 18.81", "C 2.18 8.19 19.19", "C 3.09 6.93 19.35", "C 2.21 5.67 19.41", "C 3.10 4.44 19.43", "C 2.21 3.25 19.46", "C 3.01 2.02 19.57"]}, "notes_on_the_results": {"doubts": ["In r²SCAN, HSE06 and PBEsol the cleaved cell is spin-polarised."]}, "run_times": ["search for the boundary's low forms, on Tersoff's potential for silicon (in LAMMPS) and the learned potential PET-MAD: 1,166 s on 16 vCPUs (AMD EPYC).", "search for the boundary's low forms, on Kumagai's potential for silicon (in LAMMPS) and the learned potential PET-MAD: 1,328 s on 16 vCPUs (AMD EPYC).", "r²SCAN relaxation of the bulk, in our DFT code (2 atoms): 4 s on 16 vCPUs (AMD EPYC).", "r²SCAN relaxation of one form of the boundary, with single points of it and of the perfect crystal, in our DFT code (112 atoms): 86 s on 16 vCPUs (AMD EPYC).", "r²SCAN relaxation of one form of the boundary, with single points of it and of the perfect crystal, in our DFT code (232 atoms): 73 s on 32 vCPUs (Intel Xeon).", "r²SCAN single points of the bicrystal and the perfect crystal, in our DFT code (112 atoms): 48 s on 16 vCPUs (Intel Xeon).", "search for the weakest cut, on the learned potential PET-MAD, 2 runs (112 to 224 atoms): 87 to 217 s each on 16 vCPUs (AMD EPYC).", "r²SCAN relaxation and single point of the cleaved cell, in our DFT code, 2 runs (112 atoms): 577 to 1,585 s each on 16 vCPUs (Intel Xeon).", "search for the weakest cut, by annealing on broken bonds and then on the learned potential PET-MAD, 6 runs (112 to 224 atoms): 120 to 995 s each on 16 vCPUs (AMD EPYC, Intel Xeon).", "r²SCAN relaxation and single point of the cleaved cell, in our DFT code, 2 runs (80 to 224 atoms): 26 to 116 s each on one H100.", "HSE06 relaxation of the bulk, in our DFT code (2 atoms): 16 s on 16 vCPUs (AMD EPYC).", "HSE06 single points of the bicrystal and the perfect crystal, in our DFT code (112 atoms): 24 s on one H100.", "HSE06 single point of the cleaved cell, in our DFT code (224 atoms): 103 s on one H100.", "HSE06 single point of the bicrystal, on the k-points of its wider cleaved cell, in our DFT code (112 atoms): 19 s on one H100.", "PBEsol relaxation of the bulk, in our DFT code (2 atoms): 5 s on 16 vCPUs (AMD EPYC).", "PBEsol single points of the bicrystal and the perfect crystal, in our DFT code (112 atoms): 20 s on one H100.", "PBEsol single point of the cleaved cell, in our DFT code (224 atoms): 33 s on one H100.", "r²SCAN single points of the bicrystal and the perfect crystal, in our DFT code (232 atoms): 10 s on one H100.", "search for the perfect crystal's weakest flat cut, on the learned potential PET-MAD (80 atoms): 44 s on 8 vCPUs (AMD EPYC)."]}